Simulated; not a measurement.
{"series": "Pairs of a vacancy of In with a defect on a site of P in zinc-blende InP, at the charge -1", "what_changes": "the partner", "about": "These values are gathered from the members' own records, and the series may have further members that aren't given here. A pair of members is compared in the methods that have both. The methods disagree on it if two put it in opposite orders, each by more than any stated margin, and it's otherwise too close to tell if one is within that margin. Signs are counted likewise. A percentage is null where the mean size is within the margin. Agreement between methods doesn't show that they're right.", "quantities": [{"quantity": "the relaxation volume with the Fermi level tied to the valence band's edge, in Å³", "methods_and_checks": ["Plane-wave PAW DFT, from supercells' stresses, with each method on its own lattice. Against measurements, and as a share of their mean size, HSE06 missed the volumes of 12 dopants in Si, Ge, GaAs and diamond by 20% on average, the pressure shifts of 16 levels in Si, Ge, GaAs and InP by 19%, and the traceless dipoles of 6 defects in Si and diamond by 26%, with every clear sign right. Most of those levels' shifts are largely the band's own. No other host was checked, and so no oxide or nitride."], "members": [{"member": "O on a site of P", "HSE06": -27.3, "DD-r²SCAN": -28.1, "r²SCAN": -29.8}, {"member": "S on a site of P", "HSE06": -12.7, "DD-r²SCAN": -13.8, "r²SCAN": -15.6}, {"member": "Se on a site of P", "HSE06": -9.5, "DD-r²SCAN": -10.5, "r²SCAN": -12.1}], "agreement": {"margin": 0.7, "all methods": {"on_each_member's_sign": {"agree": 3, "disagree": 0}, "on_each_pair's_order": {"agree": 3, "disagree": 0}}, "DD-r²SCAN against HSE06": {"on_each_member's_sign": {"agree": 3, "disagree": 0}, "on_each_pair's_order": {"agree": 3, "disagree": 0}, "mean_difference": -0.967, "mean_absolute_difference_as_percent_of_the_mean_size": 5.9, "mean_absolute_difference_in_changes_between_members_as_percent_of_their_mean_size": 1.7}, "r²SCAN against HSE06": {"on_each_member's_sign": {"agree": 3, "disagree": 0}, "on_each_pair's_order": {"agree": 3, "disagree": 0}, "mean_difference": -2.67, "mean_absolute_difference_as_percent_of_the_mean_size": 16.2, "mean_absolute_difference_in_changes_between_members_as_percent_of_their_mean_size": 2.2}}}]}